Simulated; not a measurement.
{"formula": "RaSr3Sn2", "space_group": "Pmc2_1", "property": "orbital make-up of the electronic states", "method": {"name": "r²SCAN, with Löwdin's projections of the states", "program": "our DFT code", "known_error": "In our tests on 61 crystals, our DFT code and VASP agreed within 0.05 eV on a centre and 1 point on a share nine times in ten, but another choice of orbitals often changes a share by 10 to 60% of itself, and typically moves a centre by 0.1 eV, or by 0.3 for an early metal's d and 0.7 for a metal's p."}, "notes": ["Our DFT code projects the states on free atoms' orbitals, made orthogonal by Löwdin's method, and our own script averages over energy, so counts and shares are approximate.", "A shell's centre is the mean energy of the middle 80% of its filled states, over all its element's atoms, and its marks are the means around their 10% and 90% points. Its count includes its share of the bonds, so a formally empty shell has one too.", "Energies are from the valence-band top, and states are counted down to −17 eV. A shell may have gaps between its marks, so its centre is a mean and needn't be a level. Weight in a distant band can pull a mark far out, and the centre too.", "The shares of the highest filled and the lowest empty state are means over any states that are degenerate with them. Those within 0.3 eV can differ, since a flatter band nearby can outweigh that state.", "The rest of the states lies in shells that aren't named, such as most elements' outer s, or in no orbital, as between the atoms. Most metals' empty p shells aren't projected on, so their neighbours' counts and shares take in part of that weight.", "The empty d shells of Ra and Sr are projected on for the shares, and not for the counts.", "The d shells of Ra and Sr are wide enough to take in part of the neighbours' states, so their weight in the filled states can be too high.", "These states are calculated without spin–orbit coupling, which would split Sn 5p.", "The remaining notes are on the crystal's structure and ground state.", "Nearly all the compounds of Ra from which the hull is built are copies of like elements' compounds, so a missing competing phase is likelier than usual."], "caution": "The crystal's structure or ground state is in some doubt; see the notes after the results.", "values": {"filled_shells": {"Sn 5s": {"electrons_per_atom": 1.7, "centre_eV": -6.33, "lower_mark_eV": -6.6, "upper_mark_eV": -5.6}, "Sn 5p": {"electrons_per_atom": 4.4, "centre_eV": -0.89, "lower_mark_eV": -1.9, "upper_mark_eV": -0.4}}, "shares_within_0.3_eV_of_the_valence_band_top_percent": {"Sn 5p": 66, "Sr 4d": 21, "Ra 6d": 7, "the rest": 5}, "shares_within_0.3_eV_of_the_conduction_band_bottom_percent": {"Sr 4d": 48, "Ra 6d": 31, "Sn 5p": 7, "Sn 5s": 1, "the rest": 12}, "shares_of_the_highest_filled_state_percent": {"Sn 5p": 87, "Sr 4d": 7, "Ra 6d": 1, "the rest": 5}, "shares_of_the_lowest_empty_state_percent": {"Sr 4d": 48, "Ra 6d": 32, "Sn 5s": 2, "Sn 5p": 1, "the rest": 16}}, "structure": {"cell": {"a": 5.464, "b": 10.162, "c": 8.873}, "sites": [["Ra", "2a", 0, 0.0718, 0], ["Sr", "2a", 0, 0.3288, 0.3733], ["Sr", "2b", 0.5, 0.1801, 0.6698], ["Sr", "2b", 0.5, 0.429, 0.0472], ["Sn", "2a", 0, 0.3611, 0.7565], ["Sn", "2b", 0.5, 0.1492, 0.2823]], "relaxed_in": "r²SCAN", "starting_structure": "a guess, made by putting other elements into another crystal's structure, with its cell estimated from like compounds, by learned potentials and a fit to DFT's volumes"}, "ground_state": {"method": "r²SCAN", "program": "our DFT code", "energy_above_hull_meV_per_atom": 12, "magnetic_order": "none"}, "notes_on_the_results": {"notes": ["The remaining notes are on the crystal's structure and ground state.", "In r²SCAN, a gap as narrow as this crystal's is often half the real one, or less."]}, "run_times": {"this_property": ["Our DFT code, r²SCAN single point with density of states, 2 runs (12 atoms, 72 k-points, 420-point k-mesh for the density of states): 92 s to 2.3 min each on 16 vCPUs (Intel Xeon).", "Of these, the runs added for the analysis of the shells (methods run: r²SCAN) used 25 vCPU-minutes.", "Of these, the runs added for the analysis of the band edges (methods run: r²SCAN) used 37 vCPU-minutes.", "A calculation may also rest on runs that weren't added for it."]}}